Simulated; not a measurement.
{"formula": "KHfSe2F", "space_group": "P2_1/m", "property": "effective masses", "method": {"name": "r²SCAN+rVV10 without spin–orbit coupling or phonons, as the bare bands' conductivity masses, averaged over each edge's carriers at 300 K", "program": "The DFT code and BoltzTraP2 26.3.1", "known_error": "In our tests against HSE06 with spin–orbit coupling, r²SCAN's mean masses were 8% off for the electrons of 12 semiconductors and 13% off for the holes of nine, which were mostly too light."}, "notes": ["A carrier's mass is the harmonic mean over directions.", "The distance to the next band is the least at one k-point, among the states within 0.1 eV of the edge.", "Values are capped at 50 mₑ. A heavier mass is only rough, and the interpolation's noise can make it far too light.", "The remaining notes are on the crystal's structure and ground state.", "The gap in r²SCAN+rVV10 is typically 20 to 30% too narrow, by our tests."], "values": {"electron_mass_mₑ": 0.64, "electron_masses_by_direction_mₑ": {"along b": 0.23, "along c": 4.2, "normal to the bc plane": "over 50"}, "electron_density_of_states_mass_mₑ": 2.7, "effective_density_of_conduction_states_at_300_K_per_cm3": 1.1e+20, "conduction_bottom_at": "Γ", "distance_to_the_next_conduction_band_eV": 0.37, "hole_mass_mₑ": 0.43, "hole_masses_by_direction_mₑ": {"along b": 0.15, "along c": 3.6, "normal to the bc plane": 43}, "hole_density_of_states_mass_mₑ": 1.8, "effective_density_of_valence_states_at_300_K_per_cm3": 6e+19, "valence_top_at": "Γ", "distance_to_the_next_valence_band_eV": 0.2}, "structure": {"cell": {"a": 7.531, "b": 3.839, "c": 8.899, "beta": 107.91}, "sites": [["K", "2e", 0.1899, 0.25, 0.3023], ["Hf", "2e", 0.3234, 0.25, 0.8206], ["Se", "2e", 0.655, 0.25, 0.3732], ["Se", "2e", 0.6987, 0.25, 0.9681], ["F", "2e", 0.0479, 0.25, 0.752]], "relaxed_in": "r²SCAN+rVV10", "starting_structure": "a guess, made by putting other elements into another crystal's structure, and relaxing or resizing it with learned potentials"}, "ground_state": {"method": "r²SCAN+rVV10", "program": "dft", "energy_above_hull_meV_per_atom": 0, "magnetic_order": "none"}, "notes_on_the_results": {"notes": ["Electrons, whose edge lies at Γ: 0.23 mₑ along b, 4.24 along c and 370 normal to the bc plane, with a harmonic mean of 0.64. Their density-of-states mass, with all bands and valleys, is 2.71 mₑ. At the edge's own wavevector, the next band lies 0.39 eV higher. Among the states within 0.1 eV of the edge, that vertical distance falls to about 0.37 eV."]}, "run_times": {"this_property": ["r²SCAN+rVV10 single point with band energies, 6 runs (10 atoms, 36 k-points): from 7 s (bands at 72 k-points) to 16 s (bands at 320 k-points) on 16 vCPUs (AMD EPYC), summing to 76 s.", "r²SCAN+rVV10 single point with band energies (10 atoms, 36 k-points, bands at 1 k-point): 11 s on 4 vCPUs (AMD EPYC).", "BoltzTraP2, band interpolation and Boltzmann transport (10 atoms, 4 bands, 596 irreducible k-points): 29 s on 4 vCPUs (AMD EPYC).", "Together these used 23 vCPU-minutes."]}}